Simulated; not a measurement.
{"property": "nucleation of a metal on a surface: a small cluster, flat against heaped", "metal": "Rh", "atoms": 6, "substrate": "α-cristobalite SiO₂(101) with 4.9 F per nm²", "series": ["Rh clusters on α-cristobalite SiO₂(101) with 4.9 F per nm², by the number of atoms", "Clusters of 6 atoms on α-cristobalite SiO₂(101) with 4.9 F per nm², by the metal", "Clusters of 6 Rh atoms, by the substrate"], "slab": "The slab was cut from the bulk crystal, with two sheets of tetrahedra. Its lowest layers are held at the bulk's places, and their cut bonds are capped with H. Its top was annealed with the learned potential PET-MAD-S 1.6, and r²SCAN+rVV10 then chose among several forms. Its cell has 104 atoms.", "method": "Plane-wave PAW DFT, with a dipole correction, a 2×2 k-mesh and 0.03 eV of Gaussian smearing, from which the energies are extrapolated to none. r²SCAN+rVV10 (cutoff 570 eV) chose the structures. PBEsol (510 eV) and rev-vdW-DF2 (510 eV) relaxed those again wherever they give a value, with no wider search. All are on r²SCAN+rVV10's lattice. HSE06+D3(BJ) (510 eV) gives single points on r²SCAN+rVV10's structures. In the DFT code each final energy had a search for lower electronic states with collinear spins, which doesn't try every magnetic order. There is no spin–orbit, zero-point or thermal term, and no vibrations were calculated. The free atom is in each method's lowest state, which needn't be the real atom's.", "search": "The learned potentials PET-MAD-S v1.6.0 and PET-OMat-S v1.0.0 (with D3) and a third one relaxed 562 random, grown and altered starts, and any that split or came within 4.3 Å of its periodic image was dropped. r²SCAN+rVV10 at 450 eV on a 1×1 k-mesh shifted off Γ began to relax 12 of their low structures, and went on with 4, of which 2 had the full settings. A potential also chose some of the relaxations' steps, but every structure here ends on DFT's own forces (at most 0.06 eV/Å, or 0.08 in the other relaxed methods).", "definitions": "A cluster is heaped if an atom sits on top of others, or stands over 1.2 Å above one and clearly further from the slab, so an upright one counts. Any other is called flat, and can be tilted, puckered or even three-dimensional. Either may be a saddle. One under which a bond of the slab has parted counts apart, as reacted. Reactions, alloying and defects weren't searched for. But for their difference, the energies are of the lower of flat and heaped, and a positive binding is a gain.", "known_errors": "This method missed our own marks against measurements. In r²SCAN+rVV10, dimers' binding on metals had a median error of 47% (0.09 eV; always guessing the measured median gives 34%), too strong in 6 of 14, with the right sign in 10 of 11 changes over 0.1 eV. Lone atoms' binding, nearly all on metals, had a median error of 26% (0.53 eV; always guessing the measured median gives 15%), too strong in 21 of 26, with the right sign in 48 of 62 changes over 0.1 eV. Whether the flat cluster of six is the lower gave the observed wetting in 50 of 59 pairs, and wrongly said 'wets' in 9 and 'does not wet' in 0, while guessing that metals alone are wetted gets 50. No nitride, silica or passivated face was among these. A search of twice the effort from another seed, on 25 random pairs of this sort, ended over 0.1 eV lower for 8 of 129 structures and as much higher for 1 (by at most 1.2 eV, or 11% of that one's binding against free atoms). It found 6 forms that the first hadn't, and missed 3. With a denser mesh (and a metal one layer thicker) or a wider sheet, the binding per atom of 12 clusters of four against free atoms moved by at most 0.09 eV (2%). Heaped less flat moved by at most 0.11 eV (10% of its mean size), but for one case whose new search missed the lowest heap, by 2.0 eV.", "doubts": ["Some of these results are doubtful; see the notes after them."], "energies_eV": {"binding per atom, against lone adatoms": {"r²SCAN+rVV10": 2.22, "PBEsol": 2.37, "rev-vdW-DF2": 2.41, "HSE06+D3(BJ)": 1.97}, "binding of the last atom, against a lone adatom": {"r²SCAN+rVV10": 3.13, "PBEsol": 3.03, "rev-vdW-DF2": 3.03}, "energy per atom over the bulk metal": {"r²SCAN+rVV10": 2.7, "PBEsol": 2.87, "rev-vdW-DF2": 2.71}, "binding per atom, against free atoms": {"r²SCAN+rVV10": 3.09, "PBEsol": 3.81, "rev-vdW-DF2": 3.4, "HSE06+D3(BJ)": 2.51}, "binding against two clusters, of 4 and 2 atoms": {"r²SCAN+rVV10": 4.88, "PBEsol": 5.04, "rev-vdW-DF2": 4.55, "HSE06+D3(BJ)": 4.48}, "binding against two clusters, of 3 and 3 atoms": {"r²SCAN+rVV10": 5.34, "PBEsol": 5.51, "rev-vdW-DF2": 5.32}}, "agreement_on_the_sign": {"binding per atom, against lone adatoms": "all 4 methods agree"}, "forms_not_found": {"flat": "Of the flat structures that r²SCAN+rVV10 followed, 1 became heaped."}, "structures_in_r²SCAN+rVV10": {"surface_cell_ang": [[12.86, 0.0], [-2.05, 12.69]], "heaped": {"shape": "three-dimensional", "raised_atoms": 2, "distances_between_neighbours_ang": [2.43, 2.48, 2.49, 2.51, 2.53, 2.54, 2.54, 2.55, 2.56, 2.6, 2.66, 2.67], "each_atom's_nearest_in_the_slab_ang": ["F 2.69", "F 3.53", "F 2.37", "O 2.46, O 2.51", "Si 4.41", "O 2.16, Si 2.28"], "heights_over_the_clean_slab's_highest_atom_but_H_ang": [1.45, 2.39, 1.39, -0.1, 2.93, 0.54], "largest_move_of_a_slab_atom_but_H_ang": 1.2, "bader_charge_e": 0.27, "atoms'_Hirshfeld_moments_muB": [1.5, 1.4, 1.5, 1.4, 1.3, 0.8], "moment_of_the_cell_muB": 8.0, "highest_filled_and_lowest_empty_level_on_the_mesh_from_the_vacuum_eV": [-3.99, -3.62], "binding_within_the_cluster_lifted_off_and_frozen_eV": 16.93, "binding_of_that_frozen_cluster_to_the_slab_eV": 1.6, "distance_to_its_periodic_image_ang": 10.4, "atoms_from_its_middle_ang": ["Rh 1.10 1.38 0.02", "Rh -1.24 1.03 0.96", "Rh -1.14 -1.32 -0.05", "Rh -0.63 0.63 -1.53", "Rh 0.65 -0.58 1.50", "Rh 1.26 -1.13 -0.89"], "nearest_slab_atoms_ang": ["O 1.70 -1.34 -3.00", "Si 0.08 -2.05 -2.62", "F -1.18 -2.88 -1.84", "O -2.14 2.09 -2.81", "O -0.89 -0.96 -3.46", "F 1.77 3.17 -1.86", "O 0.22 2.37 -3.83", "Si -3.53 1.25 -2.84", "F -3.89 0.85 -1.37", "Si -1.26 2.99 -3.85", "Si 2.47 -0.30 -3.93"]}}, "states_in_HSE06+D3(BJ)": {"heaped": {"moment_of_the_cell_muB": 8.0, "highest_filled_and_lowest_empty_level_on_the_mesh_from_the_vacuum_eV": [-4.54, -3.16]}, "clean slab": {"band_edges_from_the_vacuum_on_a_2x2_mesh_through_Gamma_eV": [-10.29, -2.06]}}, "lone_adatom": {"binding_against_the_free_atom_eV": {"r²SCAN+rVV10": 0.87, "PBEsol": 1.44, "rev-vdW-DF2": 0.99, "HSE06+D3(BJ)": 0.54}, "in_r²SCAN+rVV10": {"each_atom's_nearest_in_the_slab_ang": ["O 2.09, F 2.27"], "heights_over_the_clean_slab's_highest_atom_but_H_ang": [-0.81], "largest_move_of_a_slab_atom_but_H_ang": 0.54, "bader_charge_e": 0.11, "atoms'_Hirshfeld_moments_muB": [1.0], "moment_of_the_cell_muB": 1.0, "highest_filled_and_lowest_empty_level_on_the_mesh_from_the_vacuum_eV": [-5.4, -3.94]}}, "free_atom's_unpaired_electrons": {"r²SCAN+rVV10": 3.0, "PBEsol": 3.0, "rev-vdW-DF2": 3.0, "HSE06+D3(BJ)": 3.0}, "bulk_metal_cohesive_energy_eV": {"r²SCAN+rVV10": 5.79, "PBEsol": 6.67, "rev-vdW-DF2": 6.11}, "clean_slab_in_r²SCAN+rVV10": {"band_edges_from_the_vacuum_on_a_2x2_mesh_through_Gamma_eV": [-9.39, -2.32]}, "other_runs": "Those of the lone adatom, the clean slab and the other references are in this pair's record of two atoms, and each smaller cluster's in its own.", "notes_on_the_results": {"doubts": ["The lone adatom lies 0.8 Å below the slab's highest atom but H, and so in the surface or a hollow of it.", "With 2, 3, 4 and 5 Rh a reacted structure lies lower in r²SCAN+rVV10, so the intact ones that the energies use are only metastable."]}, "run_times": ["relaxations with a learned potential, and not DFT, 4 runs (110 atoms): 2 to 41 s each on one shared H100.", "search for a cluster's structures on the learned potential PET-MAD-S v1.6.0 (110 atoms): 933 s on 8 vCPUs (Intel Xeon).", "search for a cluster's structures on the learned potential PET-OMat-S v1.0.0 (110 atoms): 608 s on 8 vCPUs (Intel Xeon).", "r²SCAN+rVV10 points of a first look at a cluster (first steps chosen on PET-OMat-S v1.0.0, corrected to them), in the DFT code, 3 runs (110 atoms): 237 to 547 s each on 8 vCPUs (AMD EPYC, Intel Xeon).", "r²SCAN+rVV10 points of a first look at a cluster, in the DFT code, 7 runs (110 atoms): 171 to 634 s each on 8 vCPUs (AMD EPYC, Intel Xeon).", "r²SCAN+rVV10 points of a first look at a cluster (first steps chosen on PET-MAD-S v1.6.0, corrected to them), in the DFT code, 2 runs (110 atoms): 186 to 258 s each on 8 vCPUs (AMD EPYC).", "r²SCAN+rVV10 points that relax a cluster, in the DFT code, 4 runs (110 atoms): 134 to 370 s each on 8 vCPUs (AMD EPYC).", "r²SCAN+rVV10 points that relax a cluster, with the search for lower states, in the DFT code, 2 runs (110 atoms): 1,221 to 3,324 s each on 16 vCPUs (Intel Xeon).", "PBEsol points that relax a cluster, with the search for lower states, in the DFT code (110 atoms): 456 s on 16 vCPUs (AMD EPYC).", "rev-vdW-DF2 points that relax a cluster, with the search for lower states, in the DFT code (110 atoms): 624 s on 16 vCPUs (AMD EPYC).", "HSE06+D3(BJ) single point of a cluster on its slab, with the search for lower states, in the DFT code (110 atoms): 257 s on one H200.", "r²SCAN+rVV10 single points of a cluster lifted off its slab, with the search for lower states, in the DFT code (6 atoms): 264 s on 8 vCPUs (AMD EPYC)."]}